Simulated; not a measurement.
{"formula": "Sb8Se9", "space_group": "R-3m", "property": "Bader charges", "method": {"name": "r²SCAN+rVV10, with Bader's analysis of the density", "program": "our DFT code", "known_error": "In our tests on over 100 crystals, our DFT code's and VASP's mean charges of an element differed by 0.01 e in the median, and by about 0.3 e at most, in perchlorates, where our DFT code's match a calculation with all the electrons."}, "notes": ["Sites are numbered by element in the order of the structure's list, and are given only where an element's atoms differ by 0.05 e or more.", "A Bader charge is not an oxidation state: in a salt it's usually smaller, and in an alloy it also counts how the atoms share the space.", "Our own script averages the atoms' charges, and gives any maximum of the density on a bond between two like atoms of a non-metal or metalloid to those atoms.", "Electrons between the atoms, as in an electride, count as an atom's unless the density has a maximum there.", "The values leave out spin–orbit coupling."], "caution": "The crystal's structure or ground state is in some doubt; see the notes after the results.", "values": {"mean_charges_e": {"Sb": 0.74, "Se": -0.66}, "charges_of_unlike_sites_e": {"Sb1": 0.96, "Sb2": 0.06, "Sb3": 0.98, "Sb4": 0.98, "Se1": -0.77, "Se2": -0.6, "Se3": -0.76, "Se4": -0.6, "Se5": -0.63}, "mean_basin_volumes_Å3": {"Sb": 25.1, "Se": 30.2}}, "structure": {"cell": {"a": 4.062, "c": 99.139}, "sites": [["Sb", "6c", 0, 0, 0.1152], ["Sb", "6c", 0, 0, 0.1748], ["Sb", "6c", 0, 0, 0.3521], ["Sb", "6c", 0, 0, 0.4111], ["Se", "3a", 0, 0, 0], ["Se", "6c", 0, 0, 0.0624], ["Se", "6c", 0, 0, 0.2368], ["Se", "6c", 0, 0, 0.2991], ["Se", "6c", 0, 0, 0.4641]], "relaxed_in": "r²SCAN+rVV10", "starting_structure": "a guess, made by putting other elements into another crystal's structure, and relaxing or resizing it with learned potentials"}, "ground_state": {"method": "r²SCAN+rVV10", "program": "our DFT code", "energy_above_hull_meV_per_atom": 21, "magnetic_order": "none"}, "notes_on_the_results": {"notes": ["The remaining notes are on the crystal's structure and ground state.", "The ground state's bands, in r²SCAN+rVV10, touch or overlap only slightly, and that functional can close a real gap."]}, "run_times": {"this_property": ["Our DFT code, r²SCAN+rVV10 single point with Bader charges (17 atoms, 256 k-points): 35 s on 16 vCPUs (AMD EPYC)."]}}